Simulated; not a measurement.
{"material": "R-3m Ge₄As₂Te₇(0001) on R-3m SnSb₂Te₄(0001)", "family": "junctions of semiconductors and insulators", "design": {"substrate": "SnSb2Te4", "film": "Ge4As2Te7", "fit": 1}, "method": "One abrupt interface between two stoichiometric slabs in vacuum, at 0 K, with the film strained to the substrate. Indices are on the axes of each space group's standard setting. Each crystal was relaxed beforehand in r²SCAN+rVV10 in VASP. The learned potential PET-MAD ranked its faces and endings, and with D3 chose the arrangement, and but for magnetic metals and some other magnets set the film's thinning and inner displacements and each slab's far face, which DFT holds as they are. r²SCAN+rVV10 in our DFT code (PAW, 480 eV, dipole correction) relaxed up to 6 Å on each side of the interface, and the same atoms of each slab alone, for up to three pairs of endings. The values are those of the pair with the highest work of separation less the cost of its two cuts, which is the potential's less what the bare slabs gain in DFT. Band edges are those of the unstrained bulk crystals in HSE06, plus any spin–orbit shift, lined up by the atoms' potentials in each slab's middle, and followed to the interface along any field there. The spin–orbit shifts of SnSb₂Te₄ and Ge₄As₂Te₇ are HSE06's own, on that build. They're how far the whole zone's edges move, against the mean potential, when the coupling is turned on. A bare slab's levels follow its field only until a band edge reaches the Fermi level, but the dipole follows it all the way, as the joined cell's levels do.", "check_against_measurements": {"summary": "The valence offsets were compared with published measurements on 103 pairs, whatever face was measured, and the conduction offsets on 40, many of them derived from measured gaps. They were 0.91 and 0.93 eV off (root mean square). Half of the valence offsets were within 0.38 eV, but 19 missed by over 1 eV, and the worst by 3.9 eV. Sorted afterwards, those with a face that is said to be made neutral by a partly filled plane, or with a warning of a field, did no better than predicting no change, and those with a gap of over 6 eV were about 1.2 eV off. The work and the dipole are unchecked. About a fifth of the library was added after this comparison: most of its magnets, ordered alloys and semimetals, every crystal of over 24 atoms, and those with Pr, Nd or a noble gas.", "properties": {"valence offset": {"bar": "missed, with a mean error in a change of 0.92 eV, against a bar of 0.35 and 1.76 for predicting no change", "least_change_taken_as_resolved": "0.95 eV"}, "conduction offset": {"bar": "missed, with a mean error in a change of 0.70 eV, against a bar of 0.35 and 1.42 for predicting no change", "least_change_taken_as_resolved": "0.95 eV"}}}, "known_limit": "Our DFT code often warns that a k-mesh, which is shifted off Γ, lacks the crystal's symmetry. For 107 bulk crystals with that warning, the HSE06 gaps were within 0.1 eV of VASP's. Its effect on the slabs is untested.", "warnings": ["Nothing tests how far the two crystals would react in time, or whether this interface could be grown. Other faces, endings or oxygen contents can give very different values."], "caution": "Some of these results are doubtful; see the notes after them.", "substrate": {"formula": "SnSb2Te4", "space_group": "R-3m", "lattice_lengths_A": [4.333, 4.333, 42.31], "face": "(0001)", "cells_in_the_ending": 1, "outer_planes_before_relaxing": "Te, Sb at 1.7 Å", "on_the_relaxed_bare_face": "each element's outermost atom lies at a depth of 0.0 Å for Te, 1.7 Å for Sb and 5.5 Å for Sn", "hse06_gap_eV": 0.19, "r2scan_rvv10_gap_without_spin_orbit_coupling_eV": 0.43, "spin_orbit_coupling_included": true, "bare_ionisation_energy_eV": 4.78, "bare_electron_affinity_eV": 4.59}, "film": {"formula": "Ge4As2Te7", "space_group": "R-3m", "lattice_lengths_A": [4.142, 4.142, 70.963], "face": "(0001)", "cells_in_the_ending": 1, "outer_planes_before_relaxing": "Te, As at 1.5 Å", "on_the_relaxed_bare_face": "each element's outermost atom lies at a depth of 0.0 Å for Te, 1.5 Å for As and 4.9 Å for Ge", "note": "The lattice lengths are the unstrained crystal's, and the bare levels the strained film's.", "hse06_gap_eV": 0.12, "r2scan_rvv10_gap_without_spin_orbit_coupling_eV": 0.11, "spin_orbit_coupling_included": true, "bare_ionisation_energy_eV": 4.78, "bare_electron_affinity_eV": 4.66}, "fit": "1 cell of Ge₄As₂Te₇(0001) on 1 of SnSb₂Te₄(0001), with [2-1-10] along [1-210], in 16.3 Å² and 27 atoms; the film is strained by +4.6% and +4.6% in the plane and −4.0% along its normal", "values": {"valence_offset_eV": 0.2, "conduction_offset_eV": 0.12, "work_of_separation_J_per_m2": 0.39, "shortest_distance_across_A": 3.61, "interface_dipole_eV": 0.16, "alignment": "a broken gap (type III), with the lower conduction edge in SnSb₂Te₄ and the higher valence edge in Ge₄As₂Te₇"}, "standard_errors": {}, "definitions": {"valence_offset_eV": "The film's valence edge less the substrate's.", "conduction_offset_eV": "The film's conduction edge less the substrate's.", "work_of_separation_J_per_m2": "The energy to part the interface into two relaxed slabs, with the film still strained.", "shortest_distance_across_A": "The shortest distance between an atom of the substrate and one of the film.", "interface_dipole_eV": "How far joining raises the film's levels against the substrate's, from where a common vacuum level puts them."}, "search": ["the learned potential PET-MAD, with D3's dispersion, relaxed 32 placings, and has a work of separation of 0.34 J/m² for this one", "SnSb₂Te₄ ends, before relaxing and in one cell of its face, in Te, Sb at 1.7 Å", "Ge₄As₂Te₇ ends, before relaxing and in one cell of its face, in Te, As at 1.5 Å"], "other_endings": [], "bonding": "shortest distance across 3.61 Å (Te–Te, the film's atom first); contacts within 1.17 times their covalent radii and 0.7 Å of both atoms' shortest: none", "structure": {"cell_A": [[4.333, 0.0, 0.0], [-2.166, 3.752, 0.0], [0.0, 0.0, 61.44]], "symbols": "Te Sb Te Sn Te Sb Te Te Sb Te Sn Te Sb Te Te As Te Ge Te Ge Te Ge Te Ge Te As Te", "substrate_atoms": 14, "positions_from_the_learned_potential_A": [[2.17, 1.25, 6.7], [0.0, 0.01, 8.37], [-0.0, 2.5, 10.35], [2.17, 1.25, 12.23], [0.0, 0.0, 14.11], [-0.0, 2.5, 16.08], [2.17, 1.25, 17.74], [0.0, 0.0, 20.82], [0.0, 2.5, 22.47], [2.17, 1.25, 24.45], [0.0, 0.0, 26.33], [0.0, 2.5, 28.2], [2.16, 1.27, 30.17], [0.0, 0.01, 31.84], [-0.07, 2.74, 54.74], [4.01, 0.44, 53.28], [2.15, 1.47, 51.44], [-0.19, 2.91, 49.84], [0.01, 0.19, 48.09], [2.01, 1.66, 46.46], [-0.0, 2.7, 44.75], [-0.14, 0.44, 43.05], [2.15, 1.46, 41.39], [-0.12, 2.96, 39.63], [-0.02, 0.23, 38.0], [2.11, 1.86, 36.18], [-0.01, 2.78, 34.71]], "relaxed_positions_A": [[2.17, 1.25, 6.7], [0.0, 0.01, 8.37], [-0.0, 2.5, 10.35], [2.17, 1.25, 12.23], [0.0, 0.0, 14.11], [0.0, 2.5, 16.08], [2.17, 1.25, 17.74], [0.0, 0.0, 20.82], [0.0, 2.5, 22.47], [2.17, 1.25, 24.45], [0.0, 0.0, 26.33], [0.01, 2.49, 28.22], [2.14, 1.29, 30.21], [0.01, -0.01, 31.88], [-0.06, 2.75, 54.67], [4.01, 0.45, 53.22], [2.15, 1.48, 51.38], [-0.18, 2.92, 49.77], [0.01, 0.2, 48.03], [2.01, 1.67, 46.4], [0.0, 2.71, 44.68], [-0.13, 0.45, 42.98], [2.16, 1.47, 41.32], [-0.12, 2.97, 39.56], [-0.02, 0.25, 37.93], [2.08, 1.88, 36.14], [-0.01, 2.8, 34.63]], "largest_force_eV_per_A": 0.024}, "notes_on_the_results": {"warnings": ["Spin–orbit coupling may close or invert SnSb₂Te₄'s gap, so its edges may be out by a few tenths of an eV.", "Spin–orbit coupling may close or invert Ge₄As₂Te₇'s gap, so its edges may be out by a few tenths of an eV.", "The gap is broken only by edges that were corrected afterwards, with no charge allowed to follow.", "The comparison with measurements had no search of the whole zone, and took every spin–orbit shift from r²SCAN, so it doesn't test how the edges of SnSb₂Te₄ and Ge₄As₂Te₇ are found here."]}, "run_times": ["structure search with the learned potential PET-MAD and D3 (27 atoms): 73 s on 16 vCPUs (AMD EPYC).", "r²SCAN+rVV10 potentials and edges of a bulk crystal in our DFT code, 2 runs (7 to 13 atoms): 6 to 8 s each on 16 vCPUs (AMD EPYC).", "HSE06 band edges of a bulk crystal in our DFT code, 2 runs (7 to 13 atoms): 11 to 43 s each on 16 vCPUs (AMD EPYC).", "r²SCAN+rVV10 relaxation of a slab in our DFT code, 3 runs (13 to 27 atoms): 21 to 54 s each on 16 vCPUs (AMD EPYC, Intel Xeon).", "r²SCAN+rVV10 single point of a slab in our DFT code, 3 runs (13 to 27 atoms): 12 to 28 s each on 16 vCPUs (AMD EPYC).", "HSE06 band edges of SnSb₂Te₄, at listed points and over the zone, in our DFT code (7 atoms): 21 s on 16 vCPUs (AMD EPYC).", "HSE06 band edges of SnSb₂Te₄ over the zone, without and with spin–orbit coupling, each started from r²SCAN, in our DFT code (7 atoms): 97 s on 16 vCPUs (Intel Xeon).", "HSE06 band edges of Ge₄As₂Te₇, at listed points and over the zone, in our DFT code (13 atoms): 103 s on 16 vCPUs (AMD EPYC).", "HSE06 band edges of Ge₄As₂Te₇ over the zone, without and with spin–orbit coupling, each started from r²SCAN, in our DFT code (13 atoms): 436 s on 16 vCPUs (Intel Xeon)."]}